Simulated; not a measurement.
{"formula": "Ca2AuGeSi2", "space_group": "Fmmm", "property": "Bader charges", "method": {"name": "r²SCAN, with Bader's analysis of the density", "program": "our DFT code", "known_error": "In our tests on over 100 crystals, our DFT code's and VASP's mean charges of an element differed by 0.01 e in the median, and by about 0.3 e at most, in perchlorates, where our DFT code's match a calculation with all the electrons."}, "notes": ["A Bader charge is not an oxidation state: in a salt it's usually smaller, and in an alloy it also counts how the atoms share the space.", "Our own script averages the atoms' charges, and gives any maximum of the density on a bond between two like atoms of a non-metal or metalloid to those atoms.", "Electrons between the atoms, as in an electride, count as an atom's unless the density has a maximum there.", "The values leave out spin–orbit coupling."], "structure": {"cell": {"a": 8.305, "b": 8.708, "c": 14.371}, "sites": [["Ca", "8f", 0.25, 0.25, 0.25], ["Ca", "8h", 0, 0.2476, 0], ["Au", "8i", 0, 0, 0.3378], ["Ge", "8i", 0, 0, 0.1631], ["Si", "16n", 0.2513, 0, 0.4195]], "relaxed_in": "r²SCAN", "starting_structure": "a guess, made by putting other elements into a known structure and scaling its cell"}, "values": {"mean_charges_e": {"Ca": 1.43, "Au": -1.41, "Ge": -0.85, "Si": -0.3}, "mean_basin_volumes_Å3": {"Ca": 14.2, "Au": 30.2, "Ge": 26.2, "Si": 22.6}}, "ground_state": {"method": "r²SCAN", "program": "our DFT code", "energy_above_hull_meV_per_atom": 0, "magnetic_order": "none"}, "run_times": {"this_property": ["Our DFT code, r²SCAN single point with Bader charges (12 atoms, 360 k-points): 14 s on 16 vCPUs (AMD EPYC)."]}}